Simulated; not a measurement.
{"material": "P6₃/mmc Hf(0001) on I-4 ZnGa₂Se₄(100)", "family": "metals on semiconductors and insulators", "design": {"substrate": "ZnGa2Se4", "film": "Hf", "fit": 1}, "method": "One abrupt interface between two stoichiometric slabs in vacuum, at 0 K, with the film strained to the substrate. Indices are on the axes of each space group's standard setting. Each crystal was relaxed beforehand in r²SCAN+rVV10 in VASP. The learned potential PET-MAD ranked its faces and endings, and with D3 chose the arrangement, and but for magnetic metals and some other magnets set the film's thinning and inner displacements and each slab's far face, which DFT holds as they are. r²SCAN+rVV10 in our DFT code (PAW, 480 eV, dipole correction) relaxed up to 6 Å on each side of the interface, and the same atoms of each slab alone, for up to three pairs of endings. The values are those of the pair with the highest work of separation less the cost of its two cuts, which is the potential's less what the bare slabs gain in DFT. Band edges are those of the unstrained bulk crystals in HSE06, plus any spin–orbit shift from r²SCAN in VASP, lined up by the atoms' potentials in each slab's middle, and followed to the interface along any field there.", "check_against_measurements": {"summary": "The barriers were compared with published measurements on 249 pairs, whatever face was measured and with a pair's two barriers related by its measured gap, and were 0.45 eV off for electrons and 0.53 for holes (root mean square), with the largest misses on wide gaps. Their differences between two substrates under one metal beat predicting none, though for electrons only narrowly without the gaps of over 5 eV, but those between two metals on one substrate didn't: they were 0.44 eV off against 0.38, though 70% of those measured at 0.2 eV or more had the right sign. The works were compared with those of 62 pairs, mostly from liquid drops on ceramics or glass and then raised by 28% (the median by which the solid metals' calculated surface energies exceed their liquids' measured surface tensions), and were 0.76 J/m² too high on average, most of all on nitrides, SiC and diamond, and their differences were worse than predicting none (1.04 against 0.54 J/m²). The dipole is unchecked. Where two metals' barriers were calculated to differ by 0.65 eV or more, the measured difference was typically a third of that, so a ranking of metals is the calculation's, and may not hold in real contacts. The 25 electron barriers that were calculated at 0.6 eV or less, with 1.5 eV or more for holes, were 0.5 eV too low on average. About a fifth of the library was added after this comparison: most of its magnets, ordered alloys and semimetals, every crystal of over 24 atoms, and those with Pr, Nd or a noble gas. Eleven electron barriers with those metals, seven of them Cr's, were then 0.77 eV off, or 0.43 without Cr on BN, which was 2.2 eV too low. Three more were stopped unfinished.", "properties": {"electron barrier": {"bar": "missed, with an error in a change of substrate of 0.63 eV, against a bar of 0.40 and 1.31 for predicting no change", "least_change_taken_as_resolved": "0.65 eV"}, "hole barrier": {"bar": "missed, with an error in a change of substrate of 0.80 eV, against a bar of 0.40 and 1.71 for predicting no change", "least_change_taken_as_resolved": "0.8 eV"}}, "failed": {"a barrier's change between two metals on one substrate": "an error of 0.44 eV, against a bar of 0.40 and 0.38 for predicting no change", "work of separation": "an error in a change of 1.04 J/m², against a bar of 0.45 and 0.54 for predicting no change"}}, "known_limit": "Against measurements of liquid metals on crystals with a gap, this method's works of separation did worse than predicting no change. They are those of ideal, clean faces, and can be many times the measured ones, above all on diamond, SiC and nitrides. Our DFT code often warns that a k-mesh, which is shifted off Γ, lacks the crystal's symmetry. For 107 bulk crystals with that warning, the HSE06 gaps were within 0.1 eV of VASP's. Its effect on the slabs is untested.", "warnings": ["Nothing tests how far the two crystals would react in time, or whether this interface could be grown. Other faces, endings or oxygen contents can give very different values."], "caution": "Some of these results are doubtful; see the notes after them.", "substrate": {"formula": "ZnGa2Se4", "space_group": "I-4", "lattice_lengths_A": [5.533, 5.533, 10.876], "face": "(100)", "cells_in_the_ending": 1, "outer_planes_before_relaxing": "Se₂, ZnGa₂ at 1.5 Å, Se₄ at 2.9 Å (the cut goes through a plane of Se₄, and leaves it partly filled, with Se₂)", "on_the_relaxed_bare_face": "each element's outermost atom lies at a depth of 0.0 Å for Se, 1.3 Å for Ga and 1.8 Å for Zn", "hse06_gap_eV": 2.43, "r2scan_rvv10_gap_without_spin_orbit_coupling_eV": 2.05, "spin_orbit_coupling_included": true, "bare_ionisation_energy_eV": 6.77, "bare_electron_affinity_eV": 4.34}, "film": {"formula": "Hf", "space_group": "P6_3/mmc", "lattice_lengths_A": [3.183, 3.183, 5.022], "face": "(0001)", "cells_in_the_ending": 1, "outer_planes_before_relaxing": "Hf, Hf at 2.5 Å", "note": "The lattice lengths are the unstrained crystal's, and the bare levels the strained film's.", "bare_work_function_eV": 4.67}, "fit": "14 cells of Hf(0001) on 2 of ZnGa₂Se₄(100), with [1-100] along [010], in 120.3 Å² and 168 atoms; the film is strained by +0.4% and −2.4% in the plane and +0.3% along its normal", "values": {"electron_barrier_eV": 1.2, "hole_barrier_eV": 1.23, "work_of_separation_J_per_m2": 2.14, "shortest_distance_across_A": 2.58, "interface_dipole_eV": -0.88}, "standard_errors": {}, "definitions": {"electron_barrier_eV": "The substrate's conduction edge less the Fermi level.", "hole_barrier_eV": "The Fermi level less the substrate's valence edge.", "work_of_separation_J_per_m2": "The energy to part the interface into two relaxed slabs, with the film still strained.", "shortest_distance_across_A": "The shortest distance between an atom of the substrate and one of the film.", "interface_dipole_eV": "How far joining raises the film's levels against the substrate's, from where a common vacuum level puts them."}, "search": ["the learned potential PET-MAD, with D3's dispersion, relaxed 32 placings, and has a work of separation of 2.11 J/m² for this one", "ZnGa₂Se₄ ends, before relaxing and in one cell of its face, in Se₂, ZnGa₂ at 1.5 Å, Se₄ at 2.9 Å (the cut goes through a plane of Se₄, and leaves it partly filled, with Se₂)", "Hf ends, before relaxing and in one cell of its face, in Hf, Hf at 2.5 Å"], "other_endings": [], "bonding": "shortest distance across 2.58 Å (Hf–Se, the film's atom first); contacts within 1.17 times their covalent radii and 0.7 Å of both atoms' shortest: Hf–Se 11.6 per nm² at 2.58–3.21 Å, Hf–Zn 5.0 per nm² at 2.86–3.08 Å, Hf–Ga 6.6 per nm² at 2.89–3.44 Å", "structure": {"cell_A": [[5.533, 0.0, 0.0], [0.0, 21.753, 0.0], [0.0, 0.0, 44.8]], "symbols": "Se Se Zn Ga Ga Se Se Se Se Zn Ga Ga Se Se Se Se Zn Ga Ga Se Se Se Se Zn Ga Ga Se Se Se Se Zn Ga Ga Se Se Se Se Zn Ga Ga Se Se Se Se Zn Ga Ga Se Se Se Se Zn Ga Ga Se Se Se Se Zn Ga Ga Se Se Se Se Zn Ga Ga Se Se Se Se Zn Ga Ga Se Se Se Se Zn Ga Ga Se Se Se Se Zn Ga Ga Se Se Se Se Zn Ga Ga Se Se Hf Hf Hf Hf Hf Hf Hf Hf Hf Hf Hf Hf Hf Hf Hf Hf Hf Hf Hf Hf Hf Hf Hf Hf Hf Hf Hf Hf Hf Hf Hf Hf Hf Hf Hf Hf Hf Hf Hf Hf Hf Hf Hf Hf Hf Hf Hf Hf Hf Hf Hf Hf Hf Hf Hf Hf Hf Hf Hf Hf Hf Hf Hf Hf Hf Hf Hf Hf Hf Hf", "substrate_atoms": 98, "positions_from_the_learned_potential_A": [[1.45, 1.27, 6.94], [4.11, 4.16, 7.04], [0.33, 0.43, 8.77], [5.2, 5.01, 8.86], [2.74, 2.65, 8.28], [4.11, 6.92, 9.8], [1.46, 9.43, 9.85], [1.4, 3.94, 9.99], [4.12, 1.5, 10.0], [2.76, 5.48, 11.32], [2.79, 21.74, 11.3], [0.01, 8.17, 11.32], [1.34, 1.43, 12.61], [4.23, 4.01, 12.64], [4.06, 9.43, 12.75], [1.44, 6.89, 12.79], [0.0, 0.0, 14.08], [0.0, 5.44, 14.08], [2.77, 2.72, 14.08], [4.1, 6.89, 15.38], [1.47, 9.43, 15.41], [1.29, 3.99, 15.52], [4.2, 1.45, 15.55], [2.77, 5.44, 16.85], [2.77, 0.0, 16.85], [0.0, 8.16, 16.85], [1.33, 1.45, 18.14], [4.24, 3.99, 18.18], [4.06, 9.43, 18.29], [1.44, 6.89, 18.32], [0.0, 0.0, 19.61], [0.0, 5.44, 19.61], [2.77, 2.72, 19.61], [4.09, 6.93, 20.85], [1.43, 9.43, 20.96], [1.31, 4.01, 21.06], [4.22, 1.44, 21.08], [2.64, 5.63, 22.35], [2.86, 21.6, 22.28], [5.5, 8.14, 22.4], [1.32, 1.17, 23.56], [4.34, 4.21, 23.41], [3.97, 9.27, 23.79], [1.21, 6.85, 24.03], [0.8, 21.25, 25.41], [4.77, 5.67, 25.33], [2.89, 2.67, 24.43], [1.78, 4.15, 25.99], [4.51, 1.76, 26.04], [1.45, 12.15, 6.94], [4.11, 15.04, 7.04], [0.33, 11.3, 8.77], [5.2, 15.89, 8.86], [2.74, 13.53, 8.28], [4.11, 17.79, 9.8], [1.46, 20.3, 9.85], [1.4, 14.82, 9.99], [4.12, 12.37, 10.0], [2.76, 16.36, 11.32], [2.79, 10.86, 11.3], [0.01, 19.05, 11.32], [1.34, 12.3, 12.61], [4.23, 14.89, 12.64], [4.06, 20.3, 12.75], [1.44, 17.76, 12.79], [0.0, 10.88, 14.08], [0.0, 16.31, 14.08], [2.77, 13.6, 14.08], [4.1, 17.76, 15.38], [1.47, 20.3, 15.41], [1.29, 14.87, 15.52], [4.2, 12.33, 15.55], [2.77, 16.31, 16.85], [2.77, 10.88, 16.85], [0.0, 19.03, 16.85], [1.33, 12.33, 18.14], [4.24, 14.87, 18.18], [4.06, 20.3, 18.29], [1.44, 17.76, 18.32], [0.0, 10.88, 19.61], [0.0, 16.31, 19.61], [2.77, 13.6, 19.61], [4.08, 17.73, 20.98], [1.48, 20.24, 20.86], [1.29, 14.86, 21.08], [4.24, 12.33, 21.09], [2.69, 16.29, 22.48], [2.87, 10.8, 22.33], [0.01, 19.05, 22.37], [1.66, 12.16, 23.91], [4.27, 14.98, 23.8], [4.19, 20.37, 23.9], [1.32, 17.85, 23.94], [1.82, 10.33, 25.55], [4.84, 16.9, 25.3], [3.14, 13.48, 25.42], [1.49, 15.56, 26.09], [4.8, 11.37, 26.03], [0.22, 10.06, 37.86], [1.17, 8.51, 35.43], [0.2, 10.07, 32.87], [1.28, 8.46, 30.29], [0.37, 10.03, 27.96], [0.22, 13.17, 37.86], [1.17, 11.62, 35.43], [0.2, 13.18, 32.87], [1.2, 11.69, 30.32], [0.25, 13.3, 27.63], [2.99, 11.62, 37.86], [3.94, 10.07, 35.43], [2.96, 11.62, 32.87], [3.93, 10.06, 30.3], [3.0, 11.7, 27.91], [0.22, 16.28, 37.86], [1.17, 14.73, 35.43], [0.2, 16.28, 32.87], [1.13, 14.72, 30.35], [5.53, 16.37, 28.06], [2.99, 14.73, 37.86], [3.94, 13.17, 35.43], [2.96, 14.73, 32.87], [4.03, 13.16, 30.36], [3.04, 14.69, 28.05], [0.22, 19.39, 37.86], [1.17, 17.83, 35.43], [0.2, 19.39, 32.87], [1.21, 17.88, 30.29], [0.22, 19.37, 27.68], [2.99, 17.83, 37.86], [3.94, 16.28, 35.43], [2.96, 17.84, 32.87], [3.87, 16.35, 30.44], [2.88, 17.73, 27.55], [0.22, 0.74, 37.86], [1.17, 20.94, 35.43], [0.2, 0.75, 32.87], [1.19, 20.88, 30.34], [0.21, 0.58, 28.01], [2.99, 20.94, 37.86], [3.94, 19.39, 35.43], [2.96, 20.95, 32.87], [3.97, 19.37, 30.11], [2.88, 20.93, 27.64], [0.22, 3.85, 37.86], [1.17, 2.3, 35.43], [0.2, 3.85, 32.87], [1.06, 2.3, 30.38], [0.0, 3.75, 27.86], [2.99, 2.3, 37.86], [3.94, 0.74, 35.43], [2.96, 2.3, 32.87], [3.84, 0.7, 30.29], [2.75, 2.32, 27.94], [0.22, 6.96, 37.86], [1.17, 5.4, 35.43], [0.2, 6.96, 32.87], [1.15, 5.38, 30.23], [0.32, 7.01, 27.7], [2.99, 5.4, 37.86], [3.94, 3.85, 35.43], [2.96, 5.41, 32.87], [3.86, 3.85, 30.33], [3.12, 5.52, 27.81], [2.99, 8.51, 37.86], [3.94, 6.96, 35.43], [2.96, 8.52, 32.87], [4.02, 7.01, 30.25], [3.1, 8.59, 27.62]], "relaxed_positions_A": [[1.45, 1.27, 6.94], [4.11, 4.16, 7.04], [0.33, 0.43, 8.77], [5.2, 5.01, 8.86], [2.74, 2.65, 8.28], [4.11, 6.92, 9.8], [1.46, 9.43, 9.85], [1.4, 3.94, 9.99], [4.12, 1.5, 10.0], [2.76, 5.48, 11.32], [2.79, 21.74, 11.3], [0.01, 8.17, 11.32], [1.34, 1.43, 12.61], [4.23, 4.01, 12.64], [4.06, 9.43, 12.75], [1.44, 6.89, 12.79], [0.0, 0.0, 14.08], [0.0, 5.44, 14.08], [2.77, 2.72, 14.08], [4.1, 6.89, 15.38], [1.47, 9.43, 15.41], [1.29, 3.99, 15.52], [4.2, 1.45, 15.55], [2.77, 5.44, 16.85], [2.77, 0.0, 16.85], [0.0, 8.16, 16.85], [1.33, 1.45, 18.14], [4.24, 3.99, 18.18], [4.06, 9.43, 18.29], [1.44, 6.89, 18.32], [0.0, 0.0, 19.61], [0.0, 5.44, 19.61], [2.77, 2.72, 19.61], [4.08, 6.92, 20.85], [1.4, 9.44, 20.97], [1.3, 4.01, 21.06], [4.22, 1.44, 21.08], [2.63, 5.62, 22.38], [2.86, 21.59, 22.27], [5.48, 8.14, 22.41], [1.32, 1.13, 23.58], [4.36, 4.24, 23.46], [3.88, 9.27, 23.75], [1.18, 6.88, 24.05], [0.83, 21.21, 25.47], [4.74, 5.73, 25.39], [2.91, 2.65, 24.41], [1.8, 4.11, 25.99], [4.41, 1.56, 26.04], [1.45, 12.15, 6.94], [4.11, 15.04, 7.04], [0.33, 11.3, 8.77], [5.2, 15.89, 8.86], [2.74, 13.53, 8.28], [4.11, 17.79, 9.8], [1.46, 20.3, 9.85], [1.4, 14.82, 9.99], [4.12, 12.37, 10.0], [2.76, 16.36, 11.32], [2.79, 10.86, 11.3], [0.01, 19.05, 11.32], [1.34, 12.3, 12.61], [4.23, 14.89, 12.64], [4.06, 20.3, 12.75], [1.44, 17.76, 12.79], [0.0, 10.88, 14.08], [0.0, 16.31, 14.08], [2.77, 13.6, 14.08], [4.1, 17.76, 15.38], [1.47, 20.3, 15.41], [1.29, 14.87, 15.52], [4.2, 12.33, 15.55], [2.77, 16.31, 16.85], [2.77, 10.88, 16.85], [0.0, 19.03, 16.85], [1.33, 12.33, 18.14], [4.24, 14.87, 18.18], [4.06, 20.3, 18.29], [1.44, 17.76, 18.32], [0.0, 10.88, 19.61], [0.0, 16.31, 19.61], [2.77, 13.6, 19.61], [4.08, 17.72, 20.95], [1.49, 20.23, 20.82], [1.29, 14.85, 21.07], [4.24, 12.34, 21.08], [2.7, 16.29, 22.47], [2.83, 10.84, 22.33], [0.01, 19.05, 22.32], [1.65, 12.19, 23.95], [4.31, 14.99, 23.8], [4.22, 20.35, 23.85], [1.34, 17.86, 23.88], [1.85, 10.29, 25.56], [4.9, 16.89, 25.28], [3.18, 13.5, 25.43], [1.58, 15.63, 26.1], [4.78, 11.3, 26.02], [0.23, 10.07, 37.85], [1.18, 8.52, 35.42], [0.2, 10.08, 32.86], [1.29, 8.46, 30.28], [0.36, 10.06, 27.99], [0.23, 13.18, 37.85], [1.18, 11.63, 35.42], [0.2, 13.19, 32.86], [1.2, 11.7, 30.31], [0.25, 13.3, 27.68], [2.99, 11.63, 37.85], [3.95, 10.07, 35.42], [2.97, 11.63, 32.86], [3.92, 10.05, 30.28], [2.99, 11.71, 27.93], [0.23, 16.29, 37.85], [1.18, 14.74, 35.42], [0.2, 16.29, 32.86], [1.1, 14.72, 30.33], [5.57, 16.36, 28.04], [2.99, 14.73, 37.85], [3.95, 13.18, 35.42], [2.97, 14.74, 32.86], [4.04, 13.15, 30.36], [3.03, 14.69, 28.08], [0.23, 19.4, 37.85], [1.18, 17.84, 35.42], [0.2, 19.4, 32.86], [1.25, 17.86, 30.29], [0.32, 19.4, 27.78], [2.99, 17.84, 37.85], [3.95, 16.29, 35.42], [2.97, 17.85, 32.86], [3.89, 16.38, 30.41], [2.95, 17.76, 27.59], [0.23, 0.75, 37.85], [1.18, 20.95, 35.42], [0.2, 0.76, 32.86], [1.23, 20.9, 30.35], [0.24, 0.6, 28.02], [2.99, 20.95, 37.85], [3.95, 19.4, 35.42], [2.97, 20.95, 32.86], [3.98, 19.39, 30.1], [2.96, 20.98, 27.69], [0.23, 3.86, 37.85], [1.18, 2.31, 35.42], [0.2, 3.86, 32.86], [1.09, 2.32, 30.38], [0.02, 3.76, 27.85], [2.99, 2.3, 37.85], [3.95, 0.75, 35.42], [2.97, 2.31, 32.86], [3.87, 0.71, 30.28], [2.78, 2.34, 27.95], [0.23, 6.97, 37.85], [1.18, 5.41, 35.42], [0.2, 6.97, 32.86], [1.16, 5.38, 30.2], [0.31, 7.02, 27.75], [2.99, 5.41, 37.85], [3.95, 3.86, 35.42], [2.97, 5.42, 32.86], [3.9, 3.87, 30.34], [3.11, 5.53, 27.83], [2.99, 8.52, 37.85], [3.95, 6.97, 35.42], [2.97, 8.52, 32.86], [4.03, 7.02, 30.24], [3.08, 8.58, 27.68]], "largest_force_eV_per_A": 0.066}, "notes_on_the_results": {"warnings": ["ZnGa₂Se₄'s bare levels, and so the dipole, are those of its partly filled plane, and may be far from a real surface's. So may the line-up, where the crystals hardly bond.", "The joined cell has rearranged, moving an atom of Zn in ZnGa₂Se₄ by 2.0 Å, and another search could end elsewhere."]}, "run_times": ["structure search with the learned potential PET-MAD and D3 (168 atoms): 287 s on 16 vCPUs (AMD EPYC).", "r²SCAN+rVV10 potentials and edges of a bulk crystal in our DFT code (7 atoms): 11 s on 16 vCPUs (AMD EPYC).", "HSE06 band edges of a bulk crystal in our DFT code (7 atoms): 11 s on 16 vCPUs (AMD EPYC).", "r²SCAN+rVV10 relaxation of a slab in our DFT code, 3 runs (70 to 168 atoms): 215 to 2,214 s each on 16 vCPUs (AMD EPYC, Intel Xeon).", "r²SCAN+rVV10 single point of a slab in our DFT code (168 atoms): 832 s on 60 vCPUs (Intel Xeon).", "r²SCAN+rVV10 single point of a slab in our DFT code, 2 runs (70 to 98 atoms): 231 to 301 s each on 16 vCPUs (Intel Xeon)."]}